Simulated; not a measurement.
{"material": "Fd-3m ZnGa₂O₄(100) on Fm-3m MgSe(100)", "family": "junctions of semiconductors and insulators", "design": {"substrate": "MgSe", "film": "ZnGa2O4", "fit": 1}, "method": "One abrupt interface between two stoichiometric slabs in vacuum, at 0 K, with the film strained to the substrate. Indices are on the axes of each space group's standard setting. Each crystal was relaxed beforehand in r²SCAN+rVV10 in VASP. The learned potential PET-MAD ranked its faces and endings, and with D3 chose the arrangement, and but for magnetic metals and some other magnets set the film's thinning and inner displacements and each slab's far face, which DFT holds as they are. r²SCAN+rVV10 in our DFT code (PAW, 480 eV, dipole correction) relaxed up to 6 Å on each side of the interface, and the same atoms of each slab alone, for up to three pairs of endings. The values are those of the pair with the highest work of separation less the cost of its two cuts, which is the potential's less what the bare slabs gain in DFT. A further search with PET-MAD and D3 then tried ZnGa₂O₄(100) ending in a chessboard of its tetrahedral cations, which needs a doubled cell. Its best pair of endings was relaxed in the same way, with its next if that was within 0.5 J/m², unless the potential put them over 1.5 J/m² behind the first search's best. They're ranked against single points of the first search's leading pair on that build, whose relaxed bare substrate they use where they share it. In that ranking the cuts' costs are from the bare slabs' DFT energies, with the potential's allowance for one face of a slab having relaxed more than the other. Any lead of under 0.4 J/m² then counts as a tie. Band edges are those of the unstrained bulk crystals in HSE06, plus any spin–orbit shift, lined up by the atoms' potentials in each slab's middle, and followed to the interface along any field there. The spin–orbit shifts of MgSe and ZnGa₂O₄ are from r²SCAN in VASP. For ZnGa₂O₄, VASP's first run ended with a residual of over 0.02 in its density, so the shifts are a second's, which left the kinetic energy's density unmixed.", "check_against_measurements": {"summary": "The valence offsets were compared with published measurements on 103 pairs, whatever face was measured, and the conduction offsets on 40, many of them derived from measured gaps. They were 0.91 and 0.93 eV off (root mean square). Half of the valence offsets were within 0.38 eV, but 19 missed by over 1 eV, and the worst by 3.9 eV. Sorted afterwards, those with a face that is said to be made neutral by a partly filled plane, or with a warning of a field, did no better than predicting no change, and those with a gap of over 6 eV were about 1.2 eV off. The work and the dipole are unchecked. About a fifth of the library was added after this comparison: most of its magnets, ordered alloys and semimetals, every crystal of over 24 atoms, and those with Pr, Nd or a noble gas.", "properties": {"valence offset": {"bar": "missed, with a mean error in a change of 0.92 eV, against a bar of 0.35 and 1.76 for predicting no change", "least_change_taken_as_resolved": "0.95 eV"}, "conduction offset": {"bar": "missed, with a mean error in a change of 0.70 eV, against a bar of 0.35 and 1.42 for predicting no change", "least_change_taken_as_resolved": "0.95 eV"}}}, "known_limit": "Our DFT code often warns that a k-mesh, which is shifted off Γ, lacks the crystal's symmetry. For 107 bulk crystals with that warning, the HSE06 gaps were within 0.1 eV of VASP's. Its effect on the slabs is untested.", "warnings": ["Nothing tests how far the two crystals would react in time, or whether this interface could be grown. Other faces, endings or oxygen contents can give very different values."], "caution": "Some of these results are doubtful; see the notes after them.", "substrate": {"formula": "MgSe", "space_group": "Fm-3m", "lattice_lengths_A": [5.451, 5.451, 5.451], "face": "(100)", "cells_in_the_ending": 1, "outer_planes_before_relaxing": "MgSe, MgSe at 2.7 Å", "on_the_relaxed_bare_face": "each element's outermost atom lies at a depth of 0.0 Å for Se and 0.2 Å for Mg", "hse06_gap_eV": 2.54, "r2scan_rvv10_gap_without_spin_orbit_coupling_eV": 2.47, "spin_orbit_coupling_included": true, "bare_ionisation_energy_eV": 5.5, "bare_electron_affinity_eV": 2.96}, "film": {"formula": "ZnGa2O4", "space_group": "Fd-3m", "lattice_lengths_A": [8.322, 8.322, 8.322], "face": "(100)", "cells_in_the_ending": 2, "outer_planes_before_relaxing": "Zn, Ga₄O₈ at 1.0 Å, Zn₂ at 2.1 Å", "on_the_relaxed_bare_face": "each element's outermost atom lies at a depth of 0.0 Å for Zn, 0.3 Å for O and 0.4 Å for Ga", "note": "The lattice lengths are the unstrained crystal's, and the bare levels the strained film's.", "hse06_gap_eV": 4.41, "r2scan_rvv10_gap_without_spin_orbit_coupling_eV": 3.21, "spin_orbit_coupling_included": true, "bare_ionisation_energy_eV": 7.6, "bare_electron_affinity_eV": 3.19}, "fit": "2 cells of ZnGa₂O₄(100) on 5 of MgSe(100), with [010] along [01-3], in 74.3 Å² and 196 atoms; the film is strained by +3.6% and +3.6% in the plane and −4.2% along its normal", "values": {"valence_offset_eV": -2.65, "conduction_offset_eV": -0.77, "work_of_separation_J_per_m2": null, "shortest_distance_across_A": 2.02, "interface_dipole_eV": null, "alignment": "staggered (type II), with the lower conduction edge in ZnGa₂O₄ and the higher valence edge in MgSe"}, "standard_errors": {"work_of_separation_J_per_m2": null, "valence_offset_eV": 0.17, "conduction_offset_eV": 0.17, "interface_dipole_eV": null, "shortest_distance_across_A": 0.06}, "definitions": {"valence_offset_eV": "The film's valence edge less the substrate's.", "conduction_offset_eV": "The film's conduction edge less the substrate's.", "work_of_separation_J_per_m2": "The energy to part the interface into two relaxed slabs, with the film still strained.", "shortest_distance_across_A": "The shortest distance between an atom of the substrate and one of the film.", "interface_dipole_eV": "How far joining raises the film's levels against the substrate's, from where a common vacuum level puts them.", "standard_errors": "Rough allowances for tied endings, a field in a slab, charge in r²SCAN's bands or a semimetal's gap on the k-mesh. They aren't statistical, and leave out the method's own error."}, "search": ["MgSe ends, before relaxing and in one cell of its face, in MgSe, MgSe at 2.7 Å", "ZnGa₂O₄(100) is made neutral by a partly filled outer plane, and ends, before relaxing and in 2 cells of its face, in Zn, Ga₄O₈ at 1.0 Å, Zn₂ at 2.1 Å"], "other_endings": null, "bonding": "shortest distance across 2.02 Å (O–Mg, the film's atom first); contacts within 1.17 times their covalent radii and 0.7 Å of both atoms' shortest: O–Mg 5.4 per nm² at 2.02–2.23 Å, Zn–Se 1.3 per nm² at 2.31 Å, Ga–Se 2.7 per nm² at 2.53–2.58 Å", "structure": {"cell_A": [[3.854, 7.709, 0.0], [-7.709, 3.854, 0.0], [0.0, 0.0, 50.4]], "symbols": "Mg Se Mg Se Mg Se Mg Se Mg Se Mg Se Mg Se Mg Se Mg Se Mg Se Mg Se Mg Se Mg Se Mg Se Mg Se Mg Se Mg Se Mg Se Mg Se Mg Se Mg Se Mg Se Mg Se Mg Se Mg Se Mg Se Mg Se Mg Se Mg Se Mg Se Mg Se Mg Se Mg Se Mg Se Mg Se Zn O O O O Ga Ga Ga Ga O O O O Zn Zn O O O O Ga Ga Ga Ga O O O O Zn Zn O O O O Ga Ga Ga Ga O O O O Zn Zn O O O O Ga Ga Ga Ga O O O O Zn Zn O O O O Ga Ga Ga Ga O O O O Zn Zn O O O O Ga Ga Ga Ga O O O O Zn Zn O O O O Ga Ga Ga Ga O O O O Zn Zn O O O O Ga Ga Ga Ga O O O O Zn Zn O O O O Ga Ga Ga Ga O O O O Zn", "substrate_atoms": 70, "positions_from_the_learned_potential_A": [[-3.85, 7.71, 7.67], [-1.92, 5.77, 7.45], [-1.93, 5.78, 10.19], [-3.86, 7.71, 10.3], [-3.85, 7.71, 12.98], [-1.93, 5.78, 12.98], [-1.93, 5.78, 15.71], [-3.85, 7.71, 15.71], [-3.85, 7.71, 18.43], [-1.93, 5.78, 18.43], [-1.89, 5.78, 21.16], [-3.86, 7.7, 21.07], [-3.84, 3.7, 24.22], [-2.13, 5.92, 24.06], [-3.85, 11.56, 7.67], [-1.92, 9.63, 7.45], [-1.93, 9.64, 10.19], [3.85, 7.71, 10.3], [-3.85, 11.56, 12.98], [-1.93, 9.64, 12.98], [-1.93, 9.64, 15.71], [-3.85, 11.56, 15.71], [-3.85, 11.56, 18.43], [-1.93, 9.64, 18.43], [-1.8, 9.6, 21.21], [-3.85, 11.55, 21.11], [-3.92, 7.8, 23.6], [-1.87, 9.56, 23.91], [0.01, 3.85, 7.67], [-5.78, 5.77, 7.45], [-5.78, 5.78, 10.19], [-0.0, 3.85, 10.3], [0.0, 3.85, 12.98], [-5.78, 5.78, 12.98], [-5.78, 5.78, 15.71], [0.0, 3.85, 15.71], [0.0, 3.85, 18.43], [-5.78, 5.78, 18.43], [-5.81, 5.79, 21.09], [-0.02, 3.85, 21.19], [-3.81, 11.47, 23.67], [-5.73, 5.65, 23.83], [0.01, 7.71, 7.67], [1.93, 5.77, 7.45], [1.93, 5.78, 10.19], [-0.0, 7.71, 10.3], [0.0, 7.71, 12.98], [1.93, 5.78, 12.98], [1.93, 5.78, 15.71], [0.0, 7.71, 15.71], [0.0, 7.71, 18.43], [1.93, 5.78, 18.43], [1.83, 5.81, 21.24], [0.01, 7.71, 21.11], [-0.2, 4.24, 24.37], [1.96, 5.78, 23.92], [-3.85, 3.85, 7.67], [-1.92, 1.92, 7.45], [-1.93, 1.93, 10.19], [-3.86, 3.85, 10.3], [-3.85, 3.85, 12.98], [-1.93, 1.93, 12.98], [-1.93, 1.93, 15.71], [-3.85, 3.85, 15.71], [-3.85, 3.85, 18.43], [-1.93, 1.93, 18.43], [-1.97, 1.95, 21.19], [-3.84, 3.88, 21.2], [-0.42, 7.91, 25.53], [-1.69, 2.07, 24.04], [-5.12, 2.99, 42.95], [-0.04, 1.43, 42.67], [-4.4, 6.41, 42.67], [-2.0, 7.32, 42.67], [1.35, 8.43, 42.67], [-3.71, 8.19, 42.48], [2.97, 7.42, 42.48], [-1.66, 2.45, 42.47], [-2.68, 5.53, 42.48], [-3.46, 3.56, 42.63], [-2.93, 10.16, 42.63], [2.43, 5.53, 42.56], [-1.12, 4.34, 42.56], [-6.1, 5.93, 41.77], [-0.3, 7.79, 41.77], [3.14, 7.17, 40.57], [-1.83, 2.69, 40.57], [-2.67, 5.24, 40.57], [-3.72, 8.49, 40.57], [-2.76, 10.22, 40.55], [2.07, 5.4, 40.66], [-0.76, 4.46, 40.66], [-3.64, 3.5, 40.55], [1.08, 3.65, 40.6], [-5.55, 4.26, 40.62], [-0.85, 9.46, 40.62], [0.23, 6.22, 40.61], [-1.27, 1.08, 39.57], [-3.2, 6.86, 39.57], [-3.86, 3.43, 38.64], [-0.61, 4.51, 38.69], [1.93, 5.36, 38.69], [-2.53, 10.29, 38.64], [0.18, 6.37, 38.64], [-0.79, 9.26, 38.64], [-5.61, 4.46, 38.64], [1.14, 3.49, 38.64], [0.35, 1.62, 38.59], [0.96, 8.25, 38.58], [-1.57, 7.4, 38.59], [-4.82, 6.32, 38.58], [-2.23, 3.97, 37.64], [-4.16, 9.75, 37.64], [-0.73, 9.11, 36.69], [-5.66, 4.62, 36.69], [1.19, 3.32, 36.69], [0.12, 6.54, 36.69], [1.14, 8.31, 36.65], [-1.75, 7.34, 36.65], [-4.64, 6.38, 36.65], [0.18, 1.56, 36.65], [-2.77, 5.58, 36.6], [-1.7, 2.36, 36.6], [3.01, 7.51, 36.6], [-3.62, 8.14, 36.6], [-5.13, 3.01, 35.65], [0.66, 4.93, 35.65], [0.01, 1.51, 34.7], [-4.48, 6.43, 34.7], [-1.92, 7.29, 34.7], [1.3, 8.36, 34.7], [-3.68, 8.31, 34.65], [3.07, 7.34, 34.65], [-1.75, 2.52, 34.65], [-2.72, 5.42, 34.65], [-3.51, 3.54, 34.61], [-2.88, 10.18, 34.61], [2.27, 5.47, 34.61], [-0.95, 4.4, 34.61], [-6.09, 5.9, 33.66], [-0.31, 7.82, 33.66], [3.12, 7.18, 32.71], [-1.81, 2.69, 32.71], [-2.66, 5.25, 32.71], [-3.73, 8.47, 32.71], [-2.72, 10.23, 32.66], [2.1, 5.42, 32.66], [-0.79, 4.45, 32.66], [-3.68, 3.49, 32.66], [1.08, 3.65, 32.61], [-5.55, 4.29, 32.61], [-0.84, 9.44, 32.61], [0.23, 6.21, 32.61], [-1.27, 1.08, 31.66], [-3.2, 6.86, 31.66], [-3.84, 3.44, 30.7], [-0.62, 4.5, 30.7], [1.92, 5.35, 30.71], [-2.54, 10.3, 30.71], [0.18, 6.39, 30.68], [-0.79, 9.28, 30.67], [-5.6, 4.44, 30.67], [1.14, 3.48, 30.67], [0.34, 1.62, 30.63], [0.95, 8.28, 30.61], [-1.57, 7.39, 30.63], [-4.81, 6.3, 30.63], [-2.23, 3.96, 29.68], [-4.17, 9.76, 29.74], [-0.73, 9.14, 28.7], [-5.63, 4.63, 28.68], [1.18, 3.28, 28.71], [0.1, 6.54, 28.72], [1.09, 8.35, 28.67], [-1.72, 7.32, 28.71], [-4.58, 6.34, 28.72], [0.12, 1.58, 28.72], [-2.71, 5.54, 28.54], [-1.75, 2.39, 28.52], [2.95, 7.57, 28.78], [-3.58, 8.09, 28.81], [-5.1, 3.04, 27.59], [0.62, 4.9, 27.7], [-0.04, 1.41, 26.76], [-4.39, 6.53, 26.76], [-1.93, 7.39, 26.77], [1.26, 8.28, 26.69], [-3.67, 8.45, 26.94], [2.99, 7.21, 26.9], [-1.79, 2.53, 26.56], [-2.59, 5.42, 26.59], [-3.5, 3.64, 26.34], [-2.99, 10.22, 26.77], [2.33, 5.44, 26.94], [-0.84, 4.31, 26.43], [-6.05, 5.83, 26.12]], "relaxed_positions_A": [[-3.85, 7.71, 7.67], [-1.92, 5.77, 7.45], [-1.93, 5.78, 10.19], [-3.86, 7.71, 10.3], [-3.85, 7.71, 12.98], [-1.93, 5.78, 12.98], [-1.93, 5.78, 15.71], [-3.85, 7.71, 15.71], [-3.85, 7.71, 18.43], [-1.93, 5.78, 18.43], [-1.89, 5.79, 21.12], [-3.86, 7.7, 21.09], [-3.85, 3.7, 24.22], [-2.15, 5.91, 24.1], [-3.85, 11.56, 7.67], [-1.92, 9.63, 7.45], [-1.93, 9.64, 10.19], [3.85, 7.71, 10.3], [-3.85, 11.56, 12.98], [-1.93, 9.64, 12.98], [-1.93, 9.64, 15.71], [-3.85, 11.56, 15.71], [-3.85, 11.56, 18.43], [-1.93, 9.64, 18.43], [-1.81, 9.6, 21.21], [-3.85, 11.56, 21.12], [-3.93, 7.81, 23.61], [-1.89, 9.57, 23.95], [0.01, 3.85, 7.67], [-5.78, 5.77, 7.45], [-5.78, 5.78, 10.19], [-0.0, 3.85, 10.3], [0.0, 3.85, 12.98], [-5.78, 5.78, 12.98], [-5.78, 5.78, 15.71], [0.0, 3.85, 15.71], [0.0, 3.85, 18.43], [-5.78, 5.78, 18.43], [-5.81, 5.79, 21.08], [-0.02, 3.85, 21.25], [-3.82, 11.49, 23.67], [-5.76, 5.69, 23.84], [0.01, 7.71, 7.67], [1.93, 5.77, 7.45], [1.93, 5.78, 10.19], [-0.0, 7.71, 10.3], [0.0, 7.71, 12.98], [1.93, 5.78, 12.98], [1.93, 5.78, 15.71], [0.0, 7.71, 15.71], [0.0, 7.71, 18.43], [1.93, 5.78, 18.43], [1.83, 5.81, 21.22], [0.01, 7.71, 21.13], [-0.19, 4.21, 24.31], [1.96, 5.79, 23.96], [-3.85, 3.85, 7.67], [-1.92, 1.92, 7.45], [-1.93, 1.93, 10.19], [-3.86, 3.85, 10.3], [-3.85, 3.85, 12.98], [-1.93, 1.93, 12.98], [-1.93, 1.93, 15.71], [-3.85, 3.85, 15.71], [-3.85, 3.85, 18.43], [-1.93, 1.93, 18.43], [-1.97, 1.95, 21.15], [-3.84, 3.89, 21.24], [-0.41, 7.89, 25.53], [-1.73, 2.05, 24.07], [-5.12, 2.99, 42.96], [-0.04, 1.43, 42.68], [-4.4, 6.4, 42.68], [-2.0, 7.31, 42.68], [1.35, 8.43, 42.68], [-3.71, 8.19, 42.48], [2.97, 7.41, 42.49], [-1.65, 2.45, 42.48], [-2.68, 5.53, 42.48], [-3.46, 3.55, 42.64], [-2.93, 10.15, 42.64], [2.43, 5.52, 42.57], [-1.12, 4.34, 42.57], [-6.1, 5.92, 41.78], [-0.29, 7.79, 41.78], [3.14, 7.17, 40.58], [-1.82, 2.69, 40.58], [-2.67, 5.23, 40.58], [-3.72, 8.48, 40.58], [-2.76, 10.21, 40.56], [2.07, 5.4, 40.67], [-0.76, 4.46, 40.67], [-3.63, 3.5, 40.56], [1.09, 3.64, 40.61], [-5.54, 4.26, 40.63], [-0.85, 9.45, 40.63], [0.23, 6.22, 40.62], [-1.27, 1.07, 39.58], [-3.2, 6.86, 39.58], [-3.86, 3.42, 38.65], [-0.61, 4.5, 38.7], [1.93, 5.35, 38.7], [-2.53, 10.29, 38.65], [0.18, 6.37, 38.65], [-0.78, 9.25, 38.65], [-5.61, 4.46, 38.65], [1.14, 3.49, 38.65], [0.36, 1.61, 38.6], [0.96, 8.24, 38.59], [-1.57, 7.4, 38.59], [-4.82, 6.31, 38.59], [-2.23, 3.96, 37.65], [-4.16, 9.75, 37.65], [-0.73, 9.1, 36.7], [-5.66, 4.61, 36.7], [1.2, 3.32, 36.7], [0.12, 6.54, 36.7], [1.14, 8.3, 36.66], [-1.75, 7.34, 36.66], [-4.64, 6.37, 36.66], [0.18, 1.56, 36.66], [-2.77, 5.58, 36.61], [-1.69, 2.35, 36.61], [3.01, 7.5, 36.61], [-3.62, 8.14, 36.61], [-5.12, 3.0, 35.66], [0.66, 4.93, 35.66], [0.01, 1.5, 34.71], [-4.48, 6.43, 34.71], [-1.91, 7.28, 34.71], [1.31, 8.36, 34.71], [-3.68, 8.3, 34.66], [3.07, 7.34, 34.66], [-1.75, 2.52, 34.66], [-2.71, 5.41, 34.66], [-3.51, 3.54, 34.62], [-2.88, 10.17, 34.62], [2.27, 5.47, 34.62], [-0.95, 4.39, 34.62], [-6.09, 5.89, 33.66], [-0.3, 7.82, 33.66], [3.12, 7.17, 32.72], [-1.8, 2.68, 32.72], [-2.66, 5.25, 32.72], [-3.73, 8.47, 32.72], [-2.71, 10.23, 32.67], [2.1, 5.41, 32.67], [-0.79, 4.45, 32.67], [-3.68, 3.48, 32.67], [1.09, 3.65, 32.62], [-5.55, 4.28, 32.62], [-0.84, 9.43, 32.62], [0.23, 6.21, 32.62], [-1.27, 1.07, 31.67], [-3.2, 6.86, 31.67], [-3.84, 3.43, 30.72], [-0.62, 4.49, 30.72], [1.92, 5.34, 30.73], [-2.54, 10.3, 30.73], [0.18, 6.38, 30.68], [-0.78, 9.27, 30.68], [-5.6, 4.44, 30.67], [1.14, 3.48, 30.68], [0.35, 1.62, 30.64], [0.96, 8.27, 30.64], [-1.56, 7.39, 30.65], [-4.8, 6.29, 30.65], [-2.23, 3.95, 29.66], [-4.17, 9.76, 29.73], [-0.72, 9.14, 28.72], [-5.62, 4.63, 28.7], [1.18, 3.27, 28.73], [0.1, 6.53, 28.74], [1.09, 8.34, 28.68], [-1.72, 7.31, 28.71], [-4.57, 6.34, 28.73], [0.12, 1.57, 28.72], [-2.71, 5.53, 28.56], [-1.75, 2.38, 28.54], [2.95, 7.57, 28.79], [-3.57, 8.08, 28.83], [-5.1, 3.03, 27.58], [0.62, 4.89, 27.68], [-0.03, 1.39, 26.78], [-4.4, 6.53, 26.78], [-1.91, 7.39, 26.78], [1.26, 8.25, 26.72], [-3.66, 8.44, 26.96], [2.99, 7.19, 26.92], [-1.79, 2.51, 26.56], [-2.59, 5.41, 26.59], [-3.51, 3.63, 26.37], [-2.99, 10.21, 26.81], [2.34, 5.42, 26.97], [-0.85, 4.29, 26.44], [-6.06, 5.84, 26.12]], "largest_force_eV_per_A": 0.054}, "notes_on_the_results": {"warnings": ["ZnGa₂O₄'s bare levels, and so the dipole, are those of its partly filled plane, and may be far from a real surface's. So may the line-up, where the crystals hardly bond.", "The joined cell has rearranged, moving an atom of Mg in MgSe by 1.7 Å, and another search could end elsewhere.", "Another arrangement ties with the reported one, so its values could have come first.", "The comparison with measurements was made on an earlier build than this pair's runs, and wasn't repeated on theirs."], "why_null": "Values of work_of_separation_J_per_m2, interface_dipole_eV and other_endings that aren't known to be sound are left out."}, "run_times": ["structure search with the learned potential PET-MAD and D3 (196 atoms): 996 s on 16 vCPUs (AMD EPYC).", "r²SCAN+rVV10 potentials and edges of a bulk crystal in our DFT code, 2 runs (2 to 14 atoms): 4 to 5 s each on 16 vCPUs (AMD EPYC).", "HSE06 band edges of a bulk crystal in our DFT code, 2 runs (2 to 14 atoms): 6 to 18 s each on 16 vCPUs (AMD EPYC, Intel Xeon).", "r²SCAN+rVV10 relaxation of a slab in our DFT code, 5 runs (70 to 196 atoms): 82 to 1,113 s each on 16 vCPUs (Intel Xeon).", "r²SCAN+rVV10 single point of a slab in our DFT code, 5 runs (70 to 196 atoms): 123 to 1,062 s each on 16 vCPUs (Intel Xeon).", "structure search with the learned potential PET-MAD and D3 (196 atoms): 684 s on 16 vCPUs (AMD EPYC).", "r²SCAN+rVV10 single point of a slab in our DFT code, 2 runs (196 atoms): 302 to 397 s each on 32 vCPUs (Intel Xeon).", "r²SCAN+rVV10 single point of a slab in our DFT code (70 atoms): 134 s on 8 vCPUs (AMD EPYC).", "r²SCAN+rVV10 single point of a slab in our DFT code, 2 runs (126 atoms): 118 to 185 s each on 16 vCPUs (Intel Xeon).", "potentials and band edges of a bulk crystal in our DFT code, in r²SCAN+rVV10, 2 runs (2 to 14 atoms): 8 to 16 s each on 16 vCPUs (Intel Xeon).", "r²SCAN+rVV10 relaxation of a slab in our DFT code, 2 runs (126 to 196 atoms): 80 to 388 s each on 16 vCPUs (AMD EPYC, Intel Xeon).", "energies of bare slabs, with their faces cut and relaxed, in the learned potential PET-MAD with D3 (126 atoms): 141 s on 4 vCPUs (AMD EPYC).", "HSE06 band edges of MgSe, at listed points and over the zone, in our DFT code (2 atoms): 5 s on 16 vCPUs (AMD EPYC).", "HSE06 band edges of ZnGa₂O₄, at listed points and over the zone, in our DFT code (14 atoms): 19 s on 16 vCPUs (AMD EPYC)."]}